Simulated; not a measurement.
{"series": "Core-level shifts of the host's atoms around a guest on a site of O next to F on a site of O in β-Ga₂O₃", "what_changes": "the guest and the charge, and with them at times the shape or the kind of site", "about": "These values are gathered from the members' own records, and the series may have further members that aren't given here. A pair of members is compared in the methods that have both. The methods disagree on it if two put it in opposite orders, each by more than any stated margin, and it's otherwise too close to tell if one is within that margin. Signs are counted likewise. A percentage is null where the mean size is within the margin. Agreement between methods doesn't show that they're right.", "quantities": [{"quantity": "the Ga 2p shift of the defect's own Ga, or else of the one whose bonds it changes most, or if our count of bonds finds none, of the one within 5.5 Å that has the largest initial-state shift, against its own site in the perfect crystal (or, if it's on none, the mean of the sites), in eV", "methods_and_checks": ["Each is a ΔSCF shift in VASP, with a whole core hole, on r²SCAN's structure in a cell of 170 sites, and is positive for a higher binding energy. A small v is a vacancy. This method missed its lab check: r²SCAN's shifts of hosts' atoms were a mean 56% off those measured for the same bonds at surfaces, at interfaces and in films, mostly too large at charged defects and too small at neutral ones, and its shifts of guests were 89% off. That of Si–H in silicon had the wrong sign, and no metal's line was checked."], "members": [{"member": "C_O–F_O(+1)", "note": "The Ga is on or near a site of its own, 2.0 Å from the nearest part of the defect, and has 4 O at 1.93 to 2.24 Å, 1 C at 1.95 Å and 1 F at 2.26 Å. The site of O that holds C is of kind 2 of 3, which has 3 Ga at 1.84 to 1.94 Å in the perfect crystal. The site of O that holds F is of kind 3 of 3, which has 3 Ga at 1.84 to 1.94 Å in the perfect crystal.", "r²SCAN": 0.26, "HSE06": 0.25, "PBEsol": 0.25}, {"member": "C_O–F_O(-1)", "note": "The Ga is on or near a site of its own, 1.9 Å from the nearest part of the defect, and has 1 C at 1.93 Å, 4 O at 1.96 to 2.08 Å and 1 F at 2.36 Å. The site of O that holds C is of kind 1 of 3, which has 4 Ga at 1.87 to 2.07 Å in the perfect crystal. The site of O that holds F is of kind 3 of 3, which has 3 Ga at 1.84 to 1.94 Å in the perfect crystal.", "r²SCAN": -0.95, "HSE06": -1.01, "PBEsol": -0.88}], "agreement": {"margin": 0.1, "all methods": {"on_each_member's_sign": {"agree": 2, "disagree": 0}, "on_each_pair's_order": {"agree": 1, "disagree": 0}}, "HSE06 against r²SCAN": {"on_each_member's_sign": {"agree": 2, "disagree": 0}, "on_each_pair's_order": {"agree": 1, "disagree": 0}, "mean_difference": -0.035, "mean_absolute_difference_as_percent_of_the_mean_size": 5.8, "mean_absolute_difference_in_changes_between_members_as_percent_of_their_mean_size": 4.1}, "PBEsol against r²SCAN": {"on_each_member's_sign": {"agree": 2, "disagree": 0}, "on_each_pair's_order": {"agree": 1, "disagree": 0}, "mean_difference": 0.03, "mean_absolute_difference_as_percent_of_the_mean_size": 6.6, "mean_absolute_difference_in_changes_between_members_as_percent_of_their_mean_size": 6.6}}}]}